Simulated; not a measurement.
{"formula": "Gd4CoI5", "space_group": "P-1", "property": "altermagnetism and spin splitting", "method": {"name": "r²SCAN+rVV10", "program": "dft", "known_error": "Its classing of a given order agreed with a second analysis for all 137 antiferromagnets in our tests, so it is as sure as the calculated order and structure."}, "notes": ["The values leave out spin–orbit coupling.", "The remaining notes are on the crystal's structure and ground state.", "Without a U, r²SCAN+rVV10 can turn an insulating oxide or halide with moments into a metal.", "r²SCAN+rVV10 can give a metal moments that are too large, or that the real one lacks, and can choose the wrong order."], "caution": "The crystal's structure or ground state is in some doubt; see the notes after the results.", "structure": {"cell": {"a": 4.168, "b": 8.815, "c": 9.656, "alpha": 102.87, "beta": 102.29, "gamma": 91.18}, "sites": [["Gd", "2i", 0.1374, 0.0715, 0.2761], ["Gd", "2i", 0.4735, 0.2103, 0.0004], ["Co", "1a", 0, 0, 0], ["I", "1c", 0, 0.5, 0], ["I", "2i", 0.3209, 0.655, 0.6592], ["I", "2i", 0.3361, 0.1727, 0.6516]], "relaxed_in": "r²SCAN+rVV10", "starting_structure": "a guess, made by putting other elements into another crystal's structure, and relaxing or resizing it with learned potentials"}, "values": {"is_altermagnet": false, "largest_spin_moment_within_a_sphere_μB": 7.12}, "ground_state": {"method": "r²SCAN+rVV10", "program": "dft", "energy_above_hull_meV_per_atom": 0, "magnetic_order": "antiferromagnetic"}, "notes_on_the_results": {"notes": ["In the calculated order, Co spins are opposed in all of the Co–Co pairs at 4.17 Å. In the calculated order, Gd spins are parallel out to 3.70 Å, and opposed in all of the Gd2–Gd2 pairs at 3.72 Å and in all of the Gd1–Gd2 pairs at 3.83 Å. An element's sites are numbered as they come in the structure. The real crystal's pattern can be another.", "It isn't an altermagnet, since a translation takes one spin's atoms to the other's, which makes the two spins' bands the same at every k-point. None of the orders that were searched is one.", "The remaining notes are on the crystal's structure and ground state.", "The crystal's relaxation began in space group C2/m with 10 atoms in the primitive cell, and didn't keep that symmetry.", "Against the structure on which the magnetic orders were first compared, the lowest one's relaxation strains the crystal by up to 1.2% and shifts atoms by up to 0.12 Å."]}}